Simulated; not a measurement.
{"formula": "ZrTi6Sb6", "space_group": "P6/mmm", "property": "Bader charges", "method": {"name": "r²SCAN, with Bader's analysis of the density", "program": "our DFT code", "known_error": "In our tests on over 100 crystals, our DFT code's and VASP's mean charges of an element differed by 0.01 e in the median, and by about 0.3 e at most, in perchlorates, where our DFT code's match a calculation with all the electrons."}, "notes": ["Sites are numbered by element in the order of the structure's list, and are given only where an element's atoms differ by 0.05 e or more.", "A Bader charge is not an oxidation state: in a salt it's usually smaller, and in an alloy it also counts how the atoms share the space.", "Our own script averages the atoms' charges, and gives any maximum of the density on a bond between two like atoms of a non-metal or metalloid to those atoms.", "Electrons between the atoms, as in an electride, count as an atom's unless the density has a maximum there.", "The values leave out spin–orbit coupling."], "structure": {"cell": {"a": 5.676, "c": 9.308}, "sites": [["Zr", "1a", 0, 0, 0], ["Ti", "6i", 0.5, 0, 0.2517], ["Sb", "2c", "1/3", "2/3", 0], ["Sb", "2d", "1/3", "2/3", 0.5], ["Sb", "2e", 0, 0, 0.3119]], "relaxed_in": "r²SCAN", "starting_structure": "a guess, made by putting other elements into another crystal's structure, and relaxing or resizing it with learned potentials"}, "values": {"mean_charges_e": {"Zr": 1.36, "Ti": 0.93, "Sb": -1.15}, "charges_of_unlike_sites_e": {"Sb1": -1.41, "Sb2": -0.85, "Sb3": -1.2}, "mean_basin_volumes_Å3": {"Zr": 17.0, "Ti": 12.2, "Sb": 28.3}}, "ground_state": {"method": "r²SCAN", "program": "our DFT code", "energy_above_hull_meV_per_atom": 0, "magnetic_order": "none"}, "run_times": {"this_property": ["Our DFT code, r²SCAN single point with Bader charges (13 atoms, 486 k-points): 36 s on 4 vCPUs (AMD EPYC)."]}}